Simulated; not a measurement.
{"property": "energy of a planar fault", "host": "ZnSe", "host_structure": "zinc-blende", "fault": "antiphase boundary on (1 1 0)", "condition": "10×10²⁰ free holes per cm³", "series": ["The antiphase boundary on (1 1 0) in zinc-blende ZnSe, by free carriers"], "definition": "The energy is the excess over the perfect crystal, for each unit of the fault's area. The two elements change places across the boundary, so that as built like atoms bond, as many of each. As it relaxed, its two sides moved 0.5 Å sideways from the ideal structure's. The carriers have a uniform background of opposite charge in place of dopants, in the neutral crystal's lattice. The smearing weakens their binding, and a deep level can draw only on the carriers of this short cell.", "method": "r²SCAN, with plane waves and PAW, in a periodic cell of 60 atoms with no vacuum, and two boundaries in its 60 Å. Its structure was searched for in the unstrained neutral crystal. The learned potential PET-MAD relaxed 4 shaken starts, and 4 in cells doubled in the plane. r²SCAN relaxed the ideal structure, the potential's lowest and a shake of the best, with the atoms and the cell's third vector free. No atom was added or removed. The best was then shaken and relaxed again with the free carriers, so a quite different form that this favours would be missed. The plane waves faded out smoothly about a cutoff of 450 eV, with Gaussian smearing of 0.1 eV, and energies are taken to zero width. It was relaxed on 13×9×1 k-points, and its energy is on 25×18×2. The DFT code's search for lower electronic states ran on each final structure, on the coarser mesh, and included magnetic ones. HSE06, PBEsol and LDA repeated it as single points on r²SCAN's structures, at 300, 300 and 300 eV. The structures were scaled by 0.994 for PBEsol and 0.983 for LDA, which brings the pure host to that functional's own volume. HSE06 took the coarser mesh, and its energies add r²SCAN's change from that to the finer one. There is no spin–orbit coupling, and no vibration or temperature. Neighbours are listed out to 2.99 Å, or to 1.22 times the nearest one's distance if that is more.", "known_errors": "Boundaries of this sort haven't been checked against measurements. Cells half as long again moved 14 faults' energies by 1.2 mJ/m² (0.5%) on average, and at most by 9 (2.5%). A search with about three times the starts changed none of 19 boundaries drawn at random. The effect of strain or of carriers hasn't been checked against measurements.", "doubts": ["Some of these results are doubtful; see the notes after them."], "fault_energy_mJ_per_m2": {"r2SCAN": 1624, "HSE06": 1556, "PBEsol": 1495, "LDA": 1561}, "agreement": "The methods agree on the sign. They span 129, or 8% of their mean size.", "at_the_fault_r2SCAN": {"energy_for_each_cell_of_the_plane_meV": 2301.4, "area_of_that_cell_ang2": 22.71, "on_the_coarser_mesh_mJ_per_m2": 1625, "expansion_along_the_normal_ang": 0.106, "nearest_inequivalent_atoms": [{"element": "Zn", "height_ang": -5.13, "neighbours_ang": "1 Se at 2.411, 2 Se at 2.447, 1 Se at 2.493", "bader_charge_e": 0.84, "moment_muB": 0.01}, {"element": "Se", "height_ang": -5.03, "neighbours_ang": "1 Zn at 2.414, 2 Zn at 2.447, 1 Zn at 2.511", "bader_charge_e": -0.81, "moment_muB": 0.01}, {"element": "Zn", "height_ang": -3.13, "neighbours_ang": "1 Se at 2.414, 2 Se at 2.432, 1 Se at 2.591", "bader_charge_e": 0.84, "moment_muB": 0.01}, {"element": "Se", "height_ang": -3.07, "neighbours_ang": "2 Zn at 2.432, 1 Zn at 2.437, 1 Zn at 2.493", "bader_charge_e": -0.8, "moment_muB": 0.05}, {"element": "Se", "height_ang": -1.07, "neighbours_ang": "1 Se at 2.410, 2 Zn at 2.525, 1 Zn at 2.591", "bader_charge_e": -0.42, "moment_muB": 0.06}, {"element": "Zn", "height_ang": -0.94, "neighbours_ang": "1 Zn at 2.402, 1 Se at 2.437, 2 Se at 2.525", "bader_charge_e": 0.54, "moment_muB": 0.14}]}, "perfect_crystal_r2SCAN": {"space_group": "F-43m (216)", "unstrained_cell_to_which_the_indices_refer": {"a_ang": 5.667, "b_ang": 5.667, "c_ang": 5.667, "alpha": 90.0, "beta": 90.0, "gamma": 90.0}, "bulk_modulus_at_fixed_shape_and_sites_GPa": 65, "unstrained_gap_eV": 1.88, "atoms": [{"element": "Zn", "neighbours_ang": "4 Se at 2.454", "bader_charge_e": 0.85}, {"element": "Se", "neighbours_ang": "4 Zn at 2.454", "bader_charge_e": -0.8}]}, "structure_r2SCAN": {"space_group": "Pmma (51)", "cell_ang": [[4.007, 0.0, 0.0], [0.0, 5.667, 0.0], [0.0, 0.0, 60.316]], "atoms_ang": ["Zn 2.002 3.078 0.885", "Se -0.001 4.489 0.899", "Zn -0.001 0.246 2.882", "Se 2.002 1.656 2.899", "Zn 2.002 3.084 4.864", "Se -0.001 4.491 4.914", "Zn -0.001 0.253 6.874", "Se 2.002 1.660 6.903", "Zn 2.002 3.096 8.840", "Se -0.001 4.496 8.942", "Zn -0.001 0.314 10.846", "Se 2.002 1.692 10.900", "Zn 2.002 2.874 13.030", "Se -0.001 4.406 12.903", "Se -0.001 -0.148 15.041", "Zn 2.002 1.384 14.914", "Se 2.002 2.566 17.045", "Zn -0.001 3.945 17.099", "Se -0.001 -0.238 19.003", "Zn 2.002 1.162 19.105", "Se 2.002 2.599 21.041", "Zn -0.001 4.005 21.071", "Se -0.001 -0.233 23.030", "Zn 2.002 1.175 23.080", "Se 2.002 2.603 25.045", "Zn -0.001 4.013 25.063", "Se -0.001 -0.231 27.045", "Zn 2.002 1.181 27.060", "Se 2.002 2.604 29.051", "Zn -0.001 4.016 29.051", "Se -0.001 -0.231 31.058", "Zn 2.002 1.181 31.043", "Se 2.002 2.603 33.058", "Zn -0.001 4.013 33.040", "Se -0.001 -0.233 35.073", "Zn 2.002 1.175 35.022", "Se 2.002 2.599 37.061", "Zn -0.001 4.005 37.032", "Se -0.001 -0.238 39.100", "Zn 2.002 1.162 38.998", "Se 2.002 2.566 41.058", "Zn -0.001 3.945 41.004", "Se -0.001 -0.148 43.062", "Zn 2.002 1.384 43.188", "Zn 2.002 2.874 45.073", "Se -0.001 4.406 45.199", "Zn -0.001 0.314 47.257", "Se 2.002 1.692 47.203", "Zn 2.002 3.096 49.263", "Se -0.001 4.496 49.161", "Zn -0.001 0.253 51.229", "Se 2.002 1.660 51.200", "Zn 2.002 3.084 53.239", "Se -0.001 4.491 53.188", "Zn -0.001 0.246 55.221", "Se 2.002 1.656 55.203", "Zn 2.002 3.078 57.218", "Se -0.001 4.489 57.204", "Zn -0.001 0.242 59.210", "Se 2.002 1.655 59.210"]}, "notes_on_the_results": {"doubts": ["In HSE06 the DFT code warned of excitonic_instability. That is a numerical caution on a cell with little or no gap, and not a finding.", "This boundary is only metastable. "]}, "run_times": ["r²SCAN relaxation of the perfect crystal, in the DFT code (2 atoms): 9 s on 8 vCPUs (AMD EPYC).", "a search of a boundary's structures on the learned potential PET-MAD (60 atoms): 50 s on 16 vCPUs (AMD EPYC).", "r²SCAN relaxation of a fault, with single points of it and of the perfect crystal, in the DFT code (60 atoms): 1,029 s on 16 vCPUs (AMD EPYC).", "r²SCAN relaxation of a fault under its strain or carriers, with single points of it and of the perfect crystal, in the DFT code, in which at least one calculation stopped for want of memory (60 atoms): 7,342 s on 16 vCPUs (Intel Xeon).", "HSE06 single points on r²SCAN's structures, in the DFT code (60 atoms): 1,071 s on 32 vCPUs (AMD EPYC).", "PBEsol search for the perfect crystal's volume, in the DFT code (2 atoms): 4 s on 8 vCPUs (AMD EPYC).", "PBEsol single points on r²SCAN's structures, in the DFT code (60 atoms): 783 s on 32 vCPUs (Intel Xeon).", "LDA search for the perfect crystal's volume, in the DFT code (2 atoms): 4 s on 8 vCPUs (AMD EPYC).", "LDA single points on r²SCAN's structures, in the DFT code (60 atoms): 571 s on 32 vCPUs (AMD EPYC)."]}